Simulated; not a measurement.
{"formula": "La8RuIn3", "space_group": "P6_3mc", "property": "plasma frequency and Fermi velocity", "method": {"name": "r²SCAN", "program": "The DFT code and BoltzTraP2 26.3.1", "known_error": "In our tests on 28 metals, its plasma frequencies missed the measured ones by 13% in the median and were mostly too high, most of all in the magnets Fe and FeSn, at 1.7 and 2.6 times the measured."}, "notes": ["BoltzTraP2 interpolated the bands from 84 irreducible k-points. The sums over the Fermi surface are at 300 K, without spin–orbit coupling. The plasma frequency is Drude's, unscreened. All electrons are taken to have one mean free path λ, which isn't calculated. Correlations that make electrons heavier are left out."], "structure": {"cell": {"a": 11.081, "c": 7.218}, "sites": [["La", "2a", 0, 0, 0], ["La", "2b", "1/3", "2/3", 0.1043], ["La", "6c", 0.1745, 0.8255, 0.7846], ["La", "6c", 0.4612, 0.5388, 0.5058], ["Ru", "2b", "1/3", "2/3", 0.7192], ["In", "6c", 0.164, 0.836, 0.2541]], "relaxed_in": "r²SCAN", "starting_structure": "a guess, made by putting other elements into another crystal's structure, and relaxing or resizing it with learned potentials"}, "values": {"plasma_frequency_eV": 1.43, "rms_fermi_velocity_1e5_m_per_s": 2.2, "resistivity_times_mean_free_path_1e-16_ohm_m2": 54.7, "lowest_plasma_frequency_eV": 1.33, "highest_plasma_frequency_eV": 1.61, "resistivity_times_mean_free_path_along_best_axis_1e-16_ohm_m2": 40.1, "resistivity_times_mean_free_path_along_worst_axis_1e-16_ohm_m2": 66.9}, "ground_state": {"method": "r²SCAN", "program": "dft", "energy_above_hull_meV_per_atom": 0, "magnetic_order": "none"}, "notes_on_the_results": {"notes": ["The plasma frequency is 1.33 eV in the ab plane and 1.61 along c, with a root mean square of 1.43. On their own k-mesh, these sums have 0.52 states per eV and atom at the Fermi level.", "The resistivity times λ is 66.9 × 10⁻¹⁶ Ω m² in the ab plane and 40.1 along c, with a harmonic mean of 54.7."]}, "run_times": {"this_property": ["r²SCAN single point with band energies, 5 runs (24 atoms, 96 k-points): from 41 s (bands at 20 k-points) to 5.7 min (bands at 320 k-points) on 16 vCPUs (Intel Xeon), summing to 15 min.", "BoltzTraP2, band interpolation and Boltzmann transport, 3 runs (24 atoms, 15 bands): from 2 s (20 irreducible k-points) to 3 s (84 irreducible k-points) on 4 vCPUs (AMD EPYC), summing to 7 s.", "Together these used 3.9 vCPU-hours."]}}